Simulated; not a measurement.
{"step": "TaBr5* → TaBr4* + Br*", "face": "TaSi₂(10-12)", "method": "r²SCAN+rVV10 single points in two plane-wave PAW programs, our DFT code and VASP 6.6.1 (at 600 eV, mostly on its GW or hard potentials, with real-space projectors and from a rough start in RPBE), on a saddle and the minima on its two sides, as rev-vdW-DF2 made them from a learned potential's path. They share the slab of 87 atoms, the k-mesh and the smearing. Both values are without spin, so that they can be compared. rev-vdW-DF2 found no moment at the saddle, though r²SCAN may have a lower, magnetic state. The minima needn't be the lowest states of the reactants and products, and a star marks what is adsorbed. This tests the programs, and says nothing of the functional's own error.", "bonded": {"before": "Ta to 2 Si and 3 Ta; Br to 1 Si and 1 Ta; Br to 1 Ta (×2); Br to 1 Si", "top": "Ta to 2 Si and 3 Ta; Br to 1 Ta (×3); Br to 1 Si", "after": "Ta to 2 Si and 3 Ta; Br to 1 Ta (×3); Br to 1 Si and 1 Ta"}, "top_above_the_minimum_before_it_eV": {"our DFT code": 0.017, "VASP": 0.016, "difference": "0.001 eV, of values near zero"}, "top_above_the_minimum_after_it_eV": {"our DFT code": 0.138, "VASP": 0.139, "difference": "0.001 eV, 0.7% of their mean size"}, "run_times": ["r²SCAN+rVV10 single point on a slab in our DFT code, with a search for lower electronic states, 3 runs (93 atoms): 255 to 505 s each on 16 vCPUs (AMD EPYC)."]}